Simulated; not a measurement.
{"property": "ideal tensile strength", "host": "ZrSi2", "host_structure": "C49", "load": "tension along [0 0 1]", "series": ["Ideal strengths of C49 ZrSi2", "The ideal strength of C49 crystals in tension along [0 0 1]"], "definition": "The crystal is stretched along [0 0 1], which is z, with its atoms and the other five stresses relaxed. The x axis is along [1 0 0]. The ideal strength is the first peak of the true stress against the engineering strain, along a path that keeps the cell's periodicity and the symmetry that the load leaves. It is an upper bound for a crystal with no defects, and real ones usually fail far below it.", "method": "r²SCAN, PBEsol and RPBE each relaxed the crystal and followed its own path, in VASP 6.6.1 (a patched build), in a cell of 6 atoms with 1,280 k-points and Methfessel–Paxton smearing of 0.2 eV. All values are from plane waves to 600 eV and the PAW datasets Zr_sv_GW and Si. Stresses were corrected for the basis's Pulay stress. An optimiser of ours relaxed whatever the load's symmetry leaves free, until what was left should change the stress by about 1% or 0.02 GPa, though a point, even the peak, can be some 6% high where the crystal is about to give way. The highest point was then nudged, within that symmetry, and relaxed again more tightly. A fall of under 2% or 0.12 GPa isn't counted as a peak. The peak is the highest calculated point, so its strain can be off by half a step, and its stress can be about 2% low. The runs had no spin, and at the highest stress a start from parallel moments found no lower state. r²SCAN's path was tested near its highest stress, and further back if it was unstable there. The test took the phonons by finite displacements (Phonopy), at the 6 wavevectors of a supercell of 36 atoms with 64 k-points, and long waves in every direction from the elastic constants under that stress. It misses instabilities at other wavevectors, and any that has healed by that strain. Wavevectors are in the conventional cell's reciprocal vectors. A long wave's stiffness isn't given where a phonon at Γ is imaginary. There is no spin–orbit coupling, zero-point motion or temperature.", "known_errors": "On the cases calculated so far, the main method missed its check against published measurements, most of them taken from abstracts or at second hand: the limit in tension should be at least the strength of the best whiskers, nanowires and sheets, and was 2.4 times that at the median of 31 axes. But it was over 10% below in 5, mostly fcc metals along [1 1 0], whose measurements are themselves doubtful. Over all, the order was right in 84% of the pairs whose measurements differ by over 30%. In a sample of cases, a finer k-mesh with less smearing moved most peaks by under 1%, but several metals' by up to 7%. Where a curve pauses, the mesh can also decide whether that pause counts as the first peak, and so change the value severalfold. Single points in a second code, our DFT code, on the same structures gave most peak stresses within 2%, and all over 1 GPa within 6%. A metal's first slope is less certain than its peak. ", "peak_stress_GPa": {"r2SCAN": 28.4, "PBEsol": 25.9, "RPBE": 24.5}, "agreement": "The methods span 3.9 GPa, or 15% of their mean size.", "strain_at_the_peak_percent": {"r2SCAN": 25.0, "PBEsol": 20.0, "RPBE": 23.1}, "how_the_path_ends": {"r2SCAN, PBEsol and RPBE": "The stress passes through a smooth peak."}, "earlier_instability": "In r²SCAN the path becomes unstable at about 8.9% strain and 17.0 GPa, which is 60% of its highest stress, by a soft phonon at Γ. Beyond that the crystal would leave this path. It may fail there, or turn into a less symmetric form that carries more, which wasn't followed.", "peak_stress_over_modulus_under_this_load_r2SCAN": 0.111, "unstrained_crystal": {"space_group": "Cmcm (63)", "conventional_cell_to_which_the_indices_refer": {"r2SCAN": {"a_ang": 3.686, "b_ang": 14.869, "c_ang": 3.666}, "PBEsol": {"a_ang": 3.675, "b_ang": 14.573, "c_ang": 3.659}, "RPBE": {"a_ang": 3.721, "b_ang": 14.893, "c_ang": 3.695}}, "modulus_under_this_load_from_the_elastic_constants_r2SCAN_GPa": 257, "the_same_from_a_parabola_through_the_path's_first_three_points_r2SCAN_GPa": 257, "structure_r2SCAN": {"cell_ang": [[1.843, -7.434, 0.0], [1.843, 7.434, 0.0], [0.0, 0.0, 3.666]], "atoms_ang": ["Zr 1.843 -5.859 0.917", "Zr 1.843 5.859 2.750", "Si 1.843 3.714 0.917", "Si 1.843 -3.714 2.750", "Si 1.843 -0.767 0.917", "Si 1.843 0.767 2.750"]}}, "path_r2SCAN": {"columns": ["strain_percent", "stress_GPa", "energy_meV_per_atom", "volume_change_percent", "strain_along_x_percent", "strain_along_y_percent", "the_Si–Si_bond_that_stretches_most_ang"], "rows": ["0.0 | -0.01 | 0.0 | 0.0 | 0.0 | 0.0 | 2.39", "1.0 | 2.51 | 1.3 | 0.5 | -0.2 | -0.3 | 2.4", "2.5 | 6.13 | 8.0 | 1.3 | -0.6 | -0.6 | 2.415", "5.0 | 11.6 | 31.0 | 2.6 | -1.1 | -1.1 | 2.442", "7.5 | 15.5 | 65.8 | 3.8 | -1.6 | -1.9 | 2.466", "10.0 | 18.2 | 108.2 | 4.8 | -2.0 | -2.8 | 2.487", "12.5 | 20.6 | 156.3 | 6.2 | -2.5 | -3.2 | 2.511", "15.0 | 22.8 | 209.7 | 7.5 | -3.0 | -3.6 | 2.534", "17.5 | 25.1 | 268.2 | 9.3 | -3.1 | -4.0 | 2.562", "20.0 | 26.7 | 331.0 | 10.7 | -3.8 | -4.2 | 2.599", "22.5 | 27.8 | 396.5 | 12.0 | -4.3 | -4.4 | 2.638", "25.0 | 28.4 | 463.5 | 13.2 | -5.0 | -4.7 | 2.69", "27.5 | 28.0 | 530.2 | 13.7 | -6.3 | -4.9 | 2.752"]}, "tests_of_stability_r2SCAN": {"columns": ["strain_percent", "lowest_phonon", "stiffness_of_the_softest_long_wave_GPa"], "rows": ["5.0 | 3.56 THz at Γ | 68.0", "7.5 | 2.20 THz at Γ | 48.9", "10.0 | 2.01i THz at Γ | –", "15.0 | 4.66i THz at Γ | –", "22.5 | 7.06i THz at Γ | –"]}, "path_PBEsol_strain_percent_and_stress_GPa": "0.0 -0.01; 1.0 2.43; 2.5 5.93; 5.0 10.9; 7.5 14.6; 10.0 17.5; 12.5 20.0; 15.0 22.5; 17.5 24.7; 20.0 25.9; 22.5 25.2", "path_RPBE_strain_percent_and_stress_GPa": "0.0 0.0; 1.0 2.24; 2.5 5.45; 5.0 10.1; 7.5 13.4; 10.0 15.9; 12.5 18.0; 15.0 20.2; 17.5 22.2; 20.0 23.6; 22.5 24.5; 23.1 24.5; 23.8 24.5; 24.4 24.1; 25.0 3.19", "at_the_highest_stress_r2SCAN": {"space_group": "Cmcm (63)", "stresses_xx_yy_zz_yz_xz_xy_GPa_tension_positive": [0.0, 0.02, 28.4, 0.0, 0.0, 0.0], "bonds_in_the_cell_with_their_lengths_unstrained_and_here_ang": ["2 Si–Si: 2.39 to 2.69", "4 Si–Si: 2.60 to 2.89", "8 Zr–Si: 2.72 to 2.98", "4 Zr–Si: 2.82 to 3.05", "4 Zr–Si: 2.82 to 2.78", "4 Zr–Si: 2.98 to 2.78"], "structure": {"cell_ang": [[1.751, -7.088, 0.0], [1.751, 7.088, 0.0], [0.0, 0.0, 4.583]], "atoms_ang": ["Zr 1.751 -5.632 1.146", "Zr 1.751 5.632 3.437", "Si 1.751 3.621 1.146", "Si 1.751 -3.621 3.437", "Si 1.751 -0.705 1.146", "Si 1.751 0.705 3.437"]}}, "run_times": ["r²SCAN relaxation of the crystal, in VASP (6 atoms): 765 s on 32 vCPUs (AMD EPYC).", "r²SCAN relaxations along the path, in VASP, 2 runs (6 atoms): 849 to 1,260 s each on 32 vCPUs (AMD EPYC).", "r²SCAN single point at the peak, and a trial of moments, in VASP (6 atoms): 368 s on 32 vCPUs (AMD EPYC).", "r²SCAN phonons and stiffness of the unstrained crystal, in VASP (36 atoms): 3,311 s on 32 vCPUs (AMD EPYC).", "r²SCAN phonons and stiffness of the strained crystal, in VASP, 5 runs (36 atoms): 3,519 to 7,769 s each on 32 vCPUs (AMD EPYC, Intel Xeon).", "PBEsol relaxation of the crystal, in VASP (6 atoms): 126 s on 32 vCPUs (AMD EPYC).", "PBEsol relaxations along the path, in VASP (6 atoms): 799 s on 32 vCPUs (Intel Xeon).", "RPBE relaxation of the crystal, in VASP (6 atoms): 206 s on 32 vCPUs (AMD EPYC).", "RPBE relaxations along the path, in VASP, 2 runs (6 atoms): 609 to 1,657 s each on 32 vCPUs (AMD EPYC)."]}